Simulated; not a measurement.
{"property": "segregation of a dopant, solute or vacancy to a planar fault", "host": "GaSb", "host_structure": "zinc-blende", "fault": "coherent twin boundary on (1 1 1)", "guest": "Zr on a site of Ga, at a charge of +1", "series": ["Guests on sites of Ga at the coherent twin boundary on (1 1 1) in zinc-blende GaSb"], "definition": "A segregation energy is that of the cell with the guest at a site, less that with it at the reference, 8.4 Å from the fault's middle. A negative one means that the fault binds the guest. The twin is a rotated one, which keeps the crystal's polarity. The cell has a uniform background of opposite charge, and no free carriers. The record is for this charge alone, which needn't be the stable one. The fault is polar: in r²SCAN an electron's potential energy steps by −0.009 eV across it, as the height rises towards the cation face. So a positive guest lies 0.009 eV higher anywhere above the fault, until free carriers screen the step. Its energies are shifted to count from the crystal on the other side, with the repeated cell's own field taken out. Every method takes r²SCAN's step, so they agree more than they otherwise would.", "method": "r²SCAN, with plane waves and PAW, in a fixed periodic cell of 240 sites, in which the faults lie 18 Å apart and the guest 15.0 Å from its images. The learned potential PET-MAD, which knows no charge, relaxed 20 starts, with the guest or its neighbours pushed off each site. r²SCAN relaxed every atom, from each ideal site, shaken and without symmetry. The plane waves faded out smoothly about a cutoff of 360 eV, with Gaussian smearing of 0.01 eV, and energies are taken to zero width. The k-mesh was 2×2×1, shifted off Γ. The DFT code's search for lower electronic states ran on each final structure, and included magnetic ones. HSE06 and PBEsol repeated the main sites as single points on r²SCAN's structures, at 300 and 300 eV. The structures were scaled by 0.997 for PBEsol, which brings the pure host to that functional's own volume. There is no spin–orbit coupling, and no vibration or temperature. Neighbours are listed out to 3.24 Å, or to 1.22 times the nearest one's distance if that is more.", "known_errors": "No segregation energy has been checked against a measurement. Wider or longer cells moved ten guests' energies by 0.003 eV (3%) on average, and at most by 0.019. A search with about three times the starts, and harder shakes, changed one of 32 cases drawn at random by over 0.01 eV: an interstitial H, by 0.08. None of those guests had a lone pair.", "segregation_energy_on_the_site_nearest_the_fault's_middle_eV": {"r2SCAN": -0.102, "HSE06": -0.088, "PBEsol": -0.114}, "agreement": "The methods agree on the sign. They span 0.026, or 26% of their mean size.", "sites": [{"height_ang": -1.34, "segregation_energy_eV": {"r2SCAN": -0.102, "HSE06": -0.088, "PBEsol": -0.114}, "r2SCAN": {"without_the_guest": {"stacking": "hexagonal", "neighbours_ang": "3 Sb at 2.657, 1 Sb at 2.672", "bader_charge_e": 0.38}, "neighbours_ang": "1 Sb at 2.797, 3 Sb at 2.809", "move_off_the_site_ang": 0.03, "bader_charge_e": 1.54, "gap_on_a_mesh_that_misses_the_band_edges_eV": 0.62}}, {"height_ang": 2.22, "segregation_energy_eV": {"r2SCAN": -0.077, "HSE06": -0.066, "PBEsol": -0.086}, "r2SCAN": {"without_the_guest": {"stacking": "cubic", "neighbours_ang": "4 Sb at 2.655", "bader_charge_e": 0.38}, "neighbours_ang": "3 Sb at 2.808, 1 Sb at 2.822", "move_off_the_site_ang": 0.09, "bader_charge_e": 1.55, "gap_on_a_mesh_that_misses_the_band_edges_eV": 0.54}}, {"height_ang": -4.88, "segregation_energy_eV": {"r2SCAN": -0.014}, "r2SCAN": {"without_the_guest": {"stacking": "cubic", "neighbours_ang": "4 Sb at 2.655", "bader_charge_e": 0.38}, "neighbours_ang": "1 Sb at 2.801, 3 Sb at 2.808", "move_off_the_site_ang": 0.0, "bader_charge_e": 1.55, "gap_on_a_mesh_that_misses_the_band_edges_eV": 0.57}}, {"height_ang": 5.76, "segregation_energy_eV": {"r2SCAN": 0.013}, "r2SCAN": {"without_the_guest": {"stacking": "cubic", "neighbours_ang": "4 Sb at 2.655", "bader_charge_e": 0.38}, "neighbours_ang": "4 Sb at 2.808", "move_off_the_site_ang": 0.0, "bader_charge_e": 1.55, "gap_on_a_mesh_that_misses_the_band_edges_eV": 0.55}}, {"height_ang": -8.42, "role": "the reference", "stands_at_eV": 0.0, "r2SCAN": {"without_the_guest": {"stacking": "cubic", "neighbours_ang": "4 Sb at 2.655", "bader_charge_e": 0.38}, "neighbours_ang": "4 Sb at 2.808", "move_off_the_site_ang": 0.01, "bader_charge_e": 1.55, "gap_on_a_mesh_that_misses_the_band_edges_eV": 0.56}}], "clean_fault_r2SCAN": {"energy_mJ_per_m2": 21.5, "expansion_along_the_normal_ang": 0.014, "volume_for_each_site_ang3": 28.85}, "perfect_crystal_r2SCAN": {"space_group": "F-43m (216)", "unstrained_cell_to_which_the_indices_refer": {"a_ang": 6.132, "b_ang": 6.132, "c_ang": 6.132, "alpha": 90.0, "beta": 90.0, "gamma": 90.0}, "bulk_modulus_at_fixed_shape_and_sites_GPa": 54, "unstrained_gap_eV": 0.42}, "structures_r2SCAN": {"about": "The atoms are those nearest the guest, in Å from it, with z along the fault's normal.", "cell_ang": [[13.009, -7.511, 0.0], [0.0, 15.021, 0.0], [0.0, 0.0, 35.433]], "at_a_height_of_-1.34_ang": ["Zr 0.000 0.000 0.000", "Sb -0.003 -0.002 2.797", "Sb 2.285 1.319 -0.964", "Sb -0.001 -2.638 -0.964", "Sb -2.286 1.317 -0.964", "Ga 2.184 3.814 -0.005", "Ga 4.396 -0.016 -0.005", "Ga -2.187 3.813 -0.005", "Ga -2.212 -3.801 -0.005", "Ga 2.210 -3.802 -0.006", "Ga -4.398 -0.016 -0.005", "Ga 2.214 1.278 3.590", "Ga -0.003 -2.563 3.590", "Ga -2.220 1.278 3.591", "Ga 2.187 1.262 -3.635", "Ga -0.002 -2.527 -3.635", "Ga -2.189 1.262 -3.636"], "at_the_reference": ["Zr 0.000 0.000 0.000", "Sb 0.003 0.001 2.807", "Sb 2.292 1.322 -0.941", "Sb 0.001 -2.645 -0.942", "Sb -2.291 1.323 -0.943", "Ga -2.213 -3.800 0.015", "Ga -4.397 -0.017 0.014", "Ga 2.185 3.816 0.015", "Ga -2.184 3.817 0.014", "Ga 4.399 -0.017 0.015", "Ga 2.215 -3.801 0.015", "Ga -2.212 -1.278 3.589", "Ga 0.002 2.559 3.589", "Ga 2.186 1.262 -3.615", "Ga 2.218 -1.279 3.589", "Ga 0.000 -2.525 -3.615", "Ga -2.187 1.262 -3.615"]}, "run_times": ["r²SCAN relaxation of the perfect crystal, in the DFT code (2 atoms): 9 s on 8 vCPUs (AMD EPYC).", "r²SCAN relaxation of a fault, with single points of it and of the perfect crystal, in the DFT code, 2 runs (20 to 40 atoms): 244 to 371 s each on 16 vCPUs (AMD EPYC, Intel Xeon).", "a search of a guest's sites and forms on the learned potential PET-MAD (240 atoms): 87 s on 16 vCPUs (Intel Xeon).", "r²SCAN runs of the wide cell without a guest, in the DFT code, 2 runs (240 atoms): 112 to 748 s each on 16 vCPUs (AMD EPYC 9755, Intel Xeon).", "r²SCAN relaxation and single point of a guest at one site, in the DFT code, 5 runs (240 atoms): 974 to 2,140 s each on 16 vCPUs (AMD EPYC, Intel Xeon).", "HSE06 single points on r²SCAN's structures, in the DFT code (240 atoms): 141 s on one H100.", "PBEsol search for the perfect crystal's volume, in the DFT code (2 atoms): 5 s on 8 vCPUs (AMD EPYC).", "PBEsol single points on r²SCAN's structures, in the DFT code, 3 runs (240 atoms): 329 to 396 s each on 16 vCPUs (AMD EPYC, Intel Xeon)."]}